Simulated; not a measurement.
{"material": "I4/mmm La₂O₂Te(102) on P-3m1 SrZn₂P₂(10-11)", "family": "junctions of semiconductors and insulators", "design": {"substrate": "SrZn2P2", "film": "La2O2Te", "fit": 1}, "method": "One abrupt interface between two stoichiometric slabs in vacuum, at 0 K, with the film strained to the substrate. Indices are on the axes of each space group's standard setting. Each crystal was relaxed beforehand in r²SCAN+rVV10 in VASP. The learned potential PET-MAD ranked its faces and endings, and with D3 chose the arrangement, and but for magnetic metals and some other magnets set the film's thinning and inner displacements and each slab's far face, which DFT holds as they are. r²SCAN+rVV10 in our DFT code (PAW, 480 eV, dipole correction) relaxed up to 6 Å on each side of the interface, and the same atoms of each slab alone, for up to three pairs of endings. The values are those of the pair with the highest work of separation less the cost of its two cuts, which is the potential's less what the bare slabs gain in DFT. Band edges are those of the unstrained bulk crystals in HSE06, plus any spin–orbit shift from r²SCAN in VASP, lined up by the atoms' potentials in each slab's middle, and followed to the interface along any field there.", "check_against_measurements": {"summary": "The valence offsets were compared with published measurements on 103 pairs, whatever face was measured, and the conduction offsets on 40, many of them derived from measured gaps. They were 0.91 and 0.93 eV off (root mean square). Half of the valence offsets were within 0.38 eV, but 19 missed by over 1 eV, and the worst by 3.9 eV. Sorted afterwards, those with a face that is said to be made neutral by a partly filled plane, or with a warning of a field, did no better than predicting no change, and those with a gap of over 6 eV were about 1.2 eV off. The work and the dipole are unchecked. About a fifth of the library was added after this comparison: most of its magnets, ordered alloys and semimetals, every crystal of over 24 atoms, and those with Pr, Nd or a noble gas.", "properties": {"valence offset": {"bar": "missed, with a mean error in a change of 0.92 eV, against a bar of 0.35 and 1.76 for predicting no change", "least_change_taken_as_resolved": "0.95 eV"}, "conduction offset": {"bar": "missed, with a mean error in a change of 0.70 eV, against a bar of 0.35 and 1.42 for predicting no change", "least_change_taken_as_resolved": "0.95 eV"}}}, "known_limit": "Our DFT code often warns that a k-mesh, which is shifted off Γ, lacks the crystal's symmetry. For 107 bulk crystals with that warning, the HSE06 gaps were within 0.1 eV of VASP's. Its effect on the slabs is untested.", "warnings": ["Nothing tests how far the two crystals would react in time, or whether this interface could be grown. Other faces, endings or oxygen contents can give very different values."], "caution": "Some of these results are doubtful; see the notes after them.", "substrate": {"formula": "SrZn2P2", "space_group": "P-3m1", "lattice_lengths_A": [4.068, 4.068, 7.079], "face": "(10-11)", "cells_in_the_ending": 1, "outer_planes_before_relaxing": "Zn, SrP at 0.8 Å, P at 1.1 Å, Zn at 1.9 Å", "on_the_relaxed_bare_face": "each element's outermost atom lies at a depth of 0.0 Å for Zn, 0.1 Å for P and 0.3 Å for Sr", "hse06_gap_eV": 1.45, "r2scan_rvv10_gap_without_spin_orbit_coupling_eV": 1.05, "spin_orbit_coupling_included": true, "bare_ionisation_energy_eV": 3.99, "bare_electron_affinity_eV": 2.54}, "film": {"formula": "La2O2Te", "space_group": "I4/mmm", "lattice_lengths_A": [4.113, 4.113, 13.07], "face": "(102)", "cells_in_the_ending": 1, "outer_planes_before_relaxing": "La, O₂Te at 0.6 Å, La at 1.3 Å, La at 1.7 Å", "on_the_relaxed_bare_face": "each element's outermost atom lies at a depth of 0.0 Å for La, 0.4 Å for O and 0.5 Å for Te", "note": "The lattice lengths are the unstrained crystal's, and the bare levels the strained film's.", "hse06_gap_eV": 2.62, "r2scan_rvv10_gap_without_spin_orbit_coupling_eV": 2.46, "spin_orbit_coupling_included": true, "bare_ionisation_energy_eV": 3.74, "bare_electron_affinity_eV": 1.12}, "fit": "1 cell of La₂O₂Te(102) on 2 of SrZn₂P₂(10-11), with [010] along [1-210], in 64.3 Å² and 125 atoms; the film is strained by +2.4% and −1.1% in the plane and −0.4% along its normal", "values": {"valence_offset_eV": -0.64, "conduction_offset_eV": 0.53, "work_of_separation_J_per_m2": 0.77, "shortest_distance_across_A": 2.03, "interface_dipole_eV": -0.9, "alignment": "straddling (type I), with the lower conduction edge in SrZn₂P₂ and the higher valence edge in SrZn₂P₂"}, "standard_errors": {}, "definitions": {"valence_offset_eV": "The film's valence edge less the substrate's.", "conduction_offset_eV": "The film's conduction edge less the substrate's.", "work_of_separation_J_per_m2": "The energy to part the interface into two relaxed slabs, with the film still strained.", "shortest_distance_across_A": "The shortest distance between an atom of the substrate and one of the film.", "interface_dipole_eV": "How far joining raises the film's levels against the substrate's, from where a common vacuum level puts them."}, "search": ["the learned potential PET-MAD, with D3's dispersion, relaxed 32 placings, and has a work of separation of 0.80 J/m² for this one", "SrZn₂P₂ ends, before relaxing and in one cell of its face, in Zn, SrP at 0.8 Å, P at 1.1 Å, Zn at 1.9 Å", "La₂O₂Te ends, before relaxing and in one cell of its face, in La, O₂Te at 0.6 Å, La at 1.3 Å, La at 1.7 Å"], "other_endings": [], "bonding": "shortest distance across 2.03 Å (O–Zn, the film's atom first); contacts within 1.17 times their covalent radii and 0.7 Å of both atoms' shortest: O–Zn 1.6 per nm² at 2.03 Å, La–P 3.1 per nm² at 3.11–3.27 Å, La–Zn 1.6 per nm² at 3.16 Å, Te–Sr 3.1 per nm² at 3.18–3.72 Å", "structure": {"cell_A": [[4.068, 0.0, 0.0], [0.0, 15.815, 0.0], [0.0, 0.0, 53.76]], "symbols": "Zn P Sr P Zn Zn P Sr P Zn Zn P Sr P Zn Zn P Sr P Zn Zn P Sr P Zn Zn P Sr P Zn Zn P Sr P Zn Zn P Sr P Zn Zn P Sr P Zn Zn P Sr P Zn Zn P Sr P Zn Zn P Sr P Zn Zn P Sr P Zn Zn P Sr P Zn La O O Te La La O O Te La La O O Te La La O O Te La La O O Te La La O O Te La La O O Te La La O O Te La La O O Te La La O O Te La La O O Te La", "substrate_atoms": 70, "positions_from_the_learned_potential_A": [[4.07, 2.96, 6.89], [2.03, 4.12, 7.08], [4.06, 6.36, 7.23], [4.06, 0.69, 7.44], [2.03, 1.74, 8.32], [2.03, 4.53, 9.51], [4.07, 5.69, 10.23], [4.06, 0.04, 10.45], [2.03, 2.31, 10.66], [0.0, 3.45, 11.37], [4.07, 6.15, 12.65], [2.03, 7.27, 13.4], [2.03, 1.63, 13.58], [4.07, 3.9, 13.77], [2.03, 5.02, 14.52], [2.03, 7.72, 15.8], [2.03, 0.93, 16.56], [0.0, 3.2, 16.74], [2.03, 5.47, 16.92], [0.0, 6.59, 17.67], [2.03, 1.38, 18.96], [0.0, 2.5, 19.71], [2.03, 4.77, 19.89], [4.07, 7.04, 20.07], [0.0, 0.25, 20.83], [0.0, 2.88, 22.09], [2.04, 4.04, 22.74], [0.0, 6.36, 22.95], [4.07, 0.65, 23.24], [2.03, 1.75, 23.91], [2.04, 4.73, 24.98], [0.0, 5.62, 25.85], [0.01, 15.78, 26.83], [2.04, 2.21, 26.31], [0.0, 3.21, 25.77], [2.03, 10.87, 6.89], [4.07, 12.03, 7.08], [2.03, 14.27, 7.23], [2.03, 8.6, 7.44], [4.07, 9.64, 8.32], [0.0, 12.44, 9.51], [2.03, 13.6, 10.23], [2.03, 7.95, 10.45], [4.07, 10.22, 10.66], [2.03, 11.36, 11.37], [2.03, 14.05, 12.65], [0.0, 15.17, 13.4], [0.0, 9.54, 13.58], [2.03, 11.81, 13.77], [0.0, 12.93, 14.52], [4.07, 15.62, 15.8], [0.0, 8.84, 16.56], [2.03, 11.11, 16.74], [4.07, 13.38, 16.92], [2.03, 14.5, 17.67], [4.07, 9.29, 18.96], [2.03, 10.41, 19.71], [0.0, 12.68, 19.89], [2.03, 14.95, 20.07], [2.03, 8.16, 20.83], [2.04, 10.86, 22.14], [0.0, 11.99, 22.93], [2.04, 14.24, 23.17], [2.04, 8.6, 23.23], [0.0, 9.74, 24.0], [0.01, 12.49, 25.38], [2.04, 13.58, 26.28], [2.04, 7.91, 26.21], [0.01, 10.15, 26.43], [2.04, 11.28, 27.07], [0.02, 4.99, 46.87], [2.05, 14.2, 46.26], [2.06, 5.97, 46.49], [2.05, 2.33, 46.4], [0.01, 15.18, 45.72], [2.05, 12.07, 45.19], [0.02, 5.24, 44.65], [0.02, 13.12, 44.61], [0.01, 9.25, 44.66], [2.05, 6.32, 44.11], [0.02, 3.08, 43.54], [2.05, 12.08, 42.89], [2.05, 4.18, 42.93], [2.05, 0.2, 42.94], [0.02, 13.09, 42.2], [2.05, 9.9, 41.86], [0.02, 3.05, 41.21], [0.02, 10.97, 41.2], [0.02, 7.01, 41.2], [2.05, 4.07, 40.55], [0.02, 0.92, 40.12], [2.05, 9.84, 39.48], [2.05, 1.94, 39.47], [2.05, 13.8, 39.47], [0.02, 10.86, 38.81], [2.05, 7.71, 38.39], [0.02, 0.81, 37.74], [0.02, 8.73, 37.73], [0.02, 4.77, 37.73], [2.05, 1.83, 37.08], [0.02, 14.49, 36.66], [2.05, 7.59, 36.01], [2.05, 15.52, 36.0], [2.05, 11.55, 36.0], [0.02, 8.61, 35.35], [2.05, 5.46, 34.92], [0.02, 14.38, 34.28], [0.02, 6.49, 34.27], [0.02, 2.52, 34.27], [2.05, 15.42, 33.61], [0.01, 12.26, 33.19], [2.06, 5.41, 32.6], [2.05, 13.3, 32.52], [2.05, 9.41, 32.52], [0.02, 6.46, 31.95], [2.06, 3.24, 31.52], [0.01, 12.22, 30.76], [0.02, 4.31, 30.99], [0.01, 0.22, 30.54], [2.05, 13.28, 30.18], [0.01, 10.1, 29.68], [2.06, 3.51, 29.26], [2.05, 11.13, 29.09], [2.05, 7.18, 29.28], [0.03, 4.34, 28.69]], "relaxed_positions_A": [[4.07, 2.96, 6.89], [2.03, 4.12, 7.08], [4.06, 6.36, 7.23], [4.06, 0.69, 7.44], [2.03, 1.74, 8.32], [2.03, 4.53, 9.51], [4.07, 5.69, 10.23], [4.06, 0.04, 10.45], [2.03, 2.31, 10.66], [0.0, 3.45, 11.37], [4.07, 6.15, 12.65], [2.03, 7.27, 13.4], [2.03, 1.63, 13.58], [4.07, 3.9, 13.77], [2.03, 5.02, 14.52], [2.03, 7.72, 15.8], [2.03, 0.93, 16.56], [0.0, 3.2, 16.74], [2.03, 5.47, 16.92], [0.0, 6.59, 17.67], [2.03, 1.38, 18.96], [0.0, 2.5, 19.71], [2.03, 4.77, 19.89], [4.07, 7.04, 20.07], [0.0, 0.25, 20.83], [0.0, 2.89, 22.08], [2.04, 4.04, 22.76], [0.0, 6.38, 22.95], [4.07, 0.66, 23.23], [2.03, 1.71, 23.91], [2.03, 4.72, 24.99], [0.0, 5.62, 25.87], [0.0, 15.78, 26.86], [2.03, 2.18, 26.29], [-0.0, 3.2, 25.79], [2.03, 10.87, 6.89], [4.07, 12.03, 7.08], [2.03, 14.27, 7.23], [2.03, 8.6, 7.44], [4.07, 9.64, 8.32], [0.0, 12.44, 9.51], [2.03, 13.6, 10.23], [2.03, 7.95, 10.45], [4.07, 10.22, 10.66], [2.03, 11.36, 11.37], [2.03, 14.05, 12.65], [0.0, 15.17, 13.4], [0.0, 9.54, 13.58], [2.03, 11.81, 13.77], [0.0, 12.93, 14.52], [4.07, 15.62, 15.8], [0.0, 8.84, 16.56], [2.03, 11.11, 16.74], [4.07, 13.38, 16.92], [2.03, 14.5, 17.67], [4.07, 9.29, 18.96], [2.03, 10.41, 19.71], [0.0, 12.68, 19.89], [2.03, 14.95, 20.07], [2.03, 8.16, 20.83], [2.04, 10.87, 22.15], [0.0, 11.99, 22.95], [2.03, 14.24, 23.19], [2.04, 8.62, 23.24], [0.0, 9.74, 24.01], [0.0, 12.49, 25.41], [2.04, 13.56, 26.32], [2.04, 7.92, 26.23], [0.01, 10.14, 26.44], [2.04, 11.26, 27.07], [0.02, 5.03, 46.93], [2.05, 14.24, 46.32], [2.06, 6.01, 46.55], [2.05, 2.37, 46.46], [0.01, 15.22, 45.78], [2.05, 12.11, 45.25], [0.02, 5.27, 44.71], [0.02, 13.15, 44.67], [0.01, 9.29, 44.73], [2.05, 6.36, 44.17], [0.02, 3.12, 43.6], [2.05, 12.12, 42.95], [2.05, 4.22, 42.99], [2.05, 0.23, 43.0], [0.02, 13.12, 42.27], [2.05, 9.94, 41.92], [0.02, 3.09, 41.27], [0.02, 11.01, 41.26], [0.02, 7.05, 41.26], [2.05, 4.11, 40.61], [0.02, 0.96, 40.18], [2.05, 9.88, 39.54], [2.05, 1.98, 39.53], [2.05, 13.83, 39.53], [0.02, 10.89, 38.88], [2.05, 7.75, 38.45], [0.02, 0.85, 37.8], [0.02, 8.77, 37.8], [0.02, 4.81, 37.8], [2.05, 1.87, 37.14], [0.02, 14.53, 36.72], [2.05, 7.63, 36.07], [2.05, 15.55, 36.06], [2.05, 11.59, 36.06], [0.02, 8.65, 35.41], [2.05, 5.5, 34.98], [0.02, 14.42, 34.34], [0.02, 6.53, 34.33], [0.02, 2.56, 34.33], [2.05, 15.45, 33.66], [0.01, 12.28, 33.23], [2.05, 5.41, 32.65], [2.05, 13.32, 32.56], [2.05, 9.45, 32.58], [0.02, 6.46, 32.0], [2.05, 3.24, 31.54], [0.01, 12.21, 30.79], [0.02, 4.31, 31.03], [0.01, 0.22, 30.57], [2.05, 13.27, 30.2], [0.01, 10.09, 29.7], [2.06, 3.54, 29.28], [2.05, 11.12, 29.09], [2.05, 7.19, 29.33], [0.02, 4.37, 28.72]], "largest_force_eV_per_A": 0.058}, "notes_on_the_results": {"warnings": ["The joined cell has rearranged, moving an atom of Zn in SrZn₂P₂ by 1.4 Å, and another search could end elsewhere."]}, "run_times": ["structure search with the learned potential PET-MAD and D3 (125 atoms): 243 s on 16 vCPUs (AMD EPYC).", "r²SCAN+rVV10 potentials and edges of a bulk crystal in our DFT code, 2 runs (5 atoms): 5 to 6 s each on 16 vCPUs (AMD EPYC).", "HSE06 band edges of a bulk crystal in our DFT code, 2 runs (5 atoms): 10 to 17 s each on 16 vCPUs (Intel Xeon).", "r²SCAN+rVV10 relaxation of a slab in our DFT code, 3 runs (55 to 125 atoms): 83 to 250 s each on 16 vCPUs (AMD EPYC, Intel Xeon).", "r²SCAN+rVV10 single point of a slab in our DFT code, 3 runs (55 to 125 atoms): 28 to 361 s each on 16 vCPUs (AMD EPYC, Intel Xeon)."]}